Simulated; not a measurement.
{"material": "R-3m Bi(0001) on I4/mmm Ca₄P₂O(101)", "family": "metals on semiconductors and insulators", "design": {"substrate": "Ca4P2O", "film": "Bi", "fit": 1}, "method": "One abrupt interface between two stoichiometric slabs in vacuum, at 0 K, with the film strained to the substrate. Indices are on the axes of each space group's standard setting. Each crystal was relaxed beforehand in r²SCAN+rVV10 in VASP. The learned potential PET-MAD ranked its faces and endings, and with D3 chose the arrangement, and but for magnetic metals and some other magnets set the film's thinning and inner displacements and each slab's far face, which DFT holds as they are. r²SCAN+rVV10 in our DFT code (PAW, 480 eV, dipole correction) relaxed up to 6 Å on each side of the interface, and the same atoms of each slab alone, for up to three pairs of endings. The values are those of the pair with the highest work of separation less the cost of its two cuts, which is the potential's less what the bare slabs gain in DFT. Band edges are those of the unstrained bulk crystals in HSE06, plus any spin–orbit shift from r²SCAN in VASP, lined up by the atoms' potentials in each slab's middle, and followed to the interface along any field there.", "check_against_measurements": {"summary": "The barriers were compared with published measurements on 249 pairs, whatever face was measured and with a pair's two barriers related by its measured gap, and were 0.45 eV off for electrons and 0.53 for holes (root mean square), with the largest misses on wide gaps. Their differences between two substrates under one metal beat predicting none, though for electrons only narrowly without the gaps of over 5 eV, but those between two metals on one substrate didn't: they were 0.44 eV off against 0.38, though 70% of those measured at 0.2 eV or more had the right sign. The works were compared with those of 62 pairs, mostly from liquid drops on ceramics or glass and then raised by 28% (the median by which the solid metals' calculated surface energies exceed their liquids' measured surface tensions), and were 0.76 J/m² too high on average, most of all on nitrides, SiC and diamond, and their differences were worse than predicting none (1.04 against 0.54 J/m²). The dipole is unchecked. Where two metals' barriers were calculated to differ by 0.65 eV or more, the measured difference was typically a third of that, so a ranking of metals is the calculation's, and may not hold in real contacts. The 25 electron barriers that were calculated at 0.6 eV or less, with 1.5 eV or more for holes, were 0.5 eV too low on average. About a fifth of the library was added after this comparison: most of its magnets, ordered alloys and semimetals, every crystal of over 24 atoms, and those with Pr, Nd or a noble gas. Eleven electron barriers with those metals, seven of them Cr's, were then 0.77 eV off, or 0.43 without Cr on BN, which was 2.2 eV too low. Three more were stopped unfinished.", "properties": {"electron barrier": {"bar": "missed, with an error in a change of substrate of 0.63 eV, against a bar of 0.40 and 1.31 for predicting no change", "least_change_taken_as_resolved": "0.65 eV"}, "hole barrier": {"bar": "missed, with an error in a change of substrate of 0.80 eV, against a bar of 0.40 and 1.71 for predicting no change", "least_change_taken_as_resolved": "0.8 eV"}}, "failed": {"a barrier's change between two metals on one substrate": "an error of 0.44 eV, against a bar of 0.40 and 0.38 for predicting no change", "work of separation": "an error in a change of 1.04 J/m², against a bar of 0.45 and 0.54 for predicting no change"}}, "known_limit": "Against measurements of liquid metals on crystals with a gap, this method's works of separation did worse than predicting no change. They are those of ideal, clean faces, and can be many times the measured ones, above all on diamond, SiC and nitrides. Our DFT code often warns that a k-mesh, which is shifted off Γ, lacks the crystal's symmetry. For 107 bulk crystals with that warning, the HSE06 gaps were within 0.1 eV of VASP's. Its effect on the slabs is untested.", "warnings": ["Nothing tests how far the two crystals would react in time, or whether this interface could be grown. Other faces, endings or oxygen contents can give very different values."], "caution": "Some of these results are doubtful; see the notes after them.", "substrate": {"formula": "Ca4P2O", "space_group": "I4/mmm", "lattice_lengths_A": [4.483, 4.483, 15.008], "face": "(101)", "cells_in_the_ending": 1, "outer_planes_before_relaxing": "Ca, P at 0.8 Å, Ca at 1.4 Å, P at 2.0 Å", "on_the_relaxed_bare_face": "each element's outermost atom lies at a depth of 0.0 Å for Ca, 0.5 Å for P and 2.9 Å for O", "hse06_gap_eV": 2.04, "r2scan_rvv10_gap_without_spin_orbit_coupling_eV": 1.58, "spin_orbit_coupling_included": false, "bare_ionisation_energy_eV": 3.34, "bare_electron_affinity_eV": 1.3}, "film": {"formula": "Bi", "space_group": "R-3m", "lattice_lengths_A": [4.524, 4.524, 12.052], "face": "(0001)", "cells_in_the_ending": 1, "outer_planes_before_relaxing": "Bi, Bi at 1.6 Å", "note": "The lattice lengths are the unstrained crystal's, and the bare levels the strained film's.", "bare_work_function_eV": 4.1}, "fit": "4 cells of Bi(0001) on 2 of Ca₄P₂O(101), with [1-210] along [010], in 70.2 Å² and 94 atoms; the film is strained by −0.1% and −0.9% in the plane and +1.0% along its normal", "values": {"electron_barrier_eV": 1.11, "hole_barrier_eV": 0.93, "work_of_separation_J_per_m2": 0.66, "shortest_distance_across_A": 2.85, "interface_dipole_eV": 1.69}, "standard_errors": {}, "definitions": {"electron_barrier_eV": "The substrate's conduction edge less the Fermi level.", "hole_barrier_eV": "The Fermi level less the substrate's valence edge.", "work_of_separation_J_per_m2": "The energy to part the interface into two relaxed slabs, with the film still strained.", "shortest_distance_across_A": "The shortest distance between an atom of the substrate and one of the film.", "interface_dipole_eV": "How far joining raises the film's levels against the substrate's, from where a common vacuum level puts them."}, "search": ["the learned potential PET-MAD, with D3's dispersion, relaxed 32 placings of 2 pairs of endings, and has a work of separation of 0.76 J/m² for this one", "Ca₄P₂O ends, before relaxing and in one cell of its face, in Ca, P at 0.8 Å, Ca at 1.4 Å, P at 2.0 Å", "Bi ends, before relaxing and in one cell of its face, in Bi, Bi at 1.6 Å"], "other_endings": ["in the same DFT with Ca₄P₂O ending in CaO, Ca at 0.7 Å, P at 1.6 Å, Ca at 2.1 Å, which ranks 0.24 J/m² behind: electron barrier 1.79 eV, hole barrier 0.25 eV, dipole +1.45 eV and work of separation 0.42 J/m², with a bare ionisation energy of 2.90 eV for Ca₄P₂O and Bi–O nearest across (its joined cell's furthest atom, of Ca, moved 0.46 Å; less sure, for charge in r²SCAN's own bands)"], "bonding": "shortest distance across 2.85 Å (Bi–P, the film's atom first); contacts within 1.17 times their covalent radii and 0.7 Å of both atoms' shortest: Bi–P 1.4 per nm² at 2.85 Å, Bi–Ca 14.2 per nm² at 3.19–3.65 Å", "structure": {"cell_A": [[4.483, 0.0, 0.0], [0.0, 15.663, 0.0], [0.0, 0.0, 46.08]], "symbols": "Ca O Ca P Ca P Ca Ca O Ca P Ca P Ca Ca O Ca P Ca P Ca Ca O Ca P Ca P Ca Ca O Ca P Ca P Ca Ca O Ca P Ca P Ca Ca O Ca P Ca P Ca Ca O Ca P Ca P Ca Ca O Ca P Ca P Ca Ca O Ca P Ca P Ca Bi Bi Bi Bi Bi Bi Bi Bi Bi Bi Bi Bi Bi Bi Bi Bi Bi Bi Bi Bi Bi Bi Bi Bi", "substrate_atoms": 70, "positions_from_the_learned_potential_A": [[2.24, 6.27, 6.94], [4.48, 6.83, 7.04], [2.23, 0.97, 8.16], [2.24, 3.79, 8.65], [4.48, 5.58, 9.0], [2.24, 7.74, 9.71], [0.0, 2.68, 10.58], [2.24, 5.18, 11.25], [0.0, 5.19, 11.25], [4.48, 7.62, 11.98], [2.24, 2.54, 12.8], [0.0, 4.49, 13.39], [2.24, 6.45, 13.97], [0.0, 1.36, 14.79], [2.24, 3.85, 15.53], [0.0, 3.85, 15.53], [4.48, 6.34, 16.28], [2.24, 1.25, 17.1], [0.0, 3.21, 17.68], [2.24, 5.16, 18.27], [0.0, 0.07, 19.08], [2.24, 2.57, 19.83], [0.0, 2.57, 19.83], [4.48, 5.06, 20.57], [0.0, 7.8, 21.39], [0.0, 1.92, 21.98], [2.24, 3.94, 22.49], [2.25, 6.69, 23.42], [2.24, 1.28, 24.1], [0.0, 1.29, 24.15], [0.0, 3.83, 24.66], [4.48, 6.59, 25.63], [0.0, 1.0, 26.49], [2.24, 2.78, 26.49], [2.24, 5.39, 27.15], [4.48, 14.1, 6.94], [2.24, 14.66, 7.04], [4.48, 8.8, 8.16], [4.48, 11.63, 8.65], [2.24, 13.41, 9.0], [4.48, 15.58, 9.71], [2.24, 10.52, 10.58], [4.48, 13.01, 11.25], [2.24, 13.02, 11.25], [2.24, 15.46, 11.98], [0.0, 10.37, 12.8], [2.24, 12.32, 13.39], [0.0, 14.28, 13.97], [2.24, 9.19, 14.79], [0.0, 11.68, 15.53], [2.24, 11.68, 15.53], [2.24, 14.17, 16.28], [0.0, 9.08, 17.1], [2.24, 11.04, 17.68], [0.0, 12.99, 18.27], [2.24, 7.91, 19.08], [0.0, 10.4, 19.83], [2.24, 10.4, 19.83], [2.24, 12.89, 20.57], [2.24, 15.63, 21.39], [2.24, 9.76, 21.98], [4.48, 11.75, 22.51], [4.48, 14.54, 23.41], [4.48, 9.09, 24.11], [2.24, 9.15, 24.18], [2.24, 11.67, 24.66], [2.24, 14.4, 25.54], [2.24, 8.76, 26.47], [4.48, 10.69, 26.51], [0.0, 13.4, 27.14], [2.25, 10.06, 39.14], [0.0, 8.75, 37.52], [0.0, 11.34, 34.96], [2.24, 10.06, 33.38], [2.26, 12.81, 30.54], [0.01, 11.02, 29.26], [0.0, 6.14, 39.14], [2.24, 4.83, 37.52], [2.24, 7.42, 34.96], [0.0, 6.12, 33.36], [0.01, 8.6, 31.23], [2.25, 7.47, 29.59], [2.25, 2.23, 39.14], [0.0, 0.92, 37.52], [0.0, 3.51, 34.96], [2.24, 2.19, 33.34], [2.24, 4.68, 30.88], [0.0, 3.58, 29.09], [0.0, 13.97, 39.14], [2.24, 12.66, 37.52], [2.24, 15.25, 34.96], [0.0, 13.93, 33.32], [0.01, 1.01, 30.74], [2.24, 15.45, 28.96]], "relaxed_positions_A": [[2.24, 6.27, 6.94], [4.48, 6.83, 7.04], [2.23, 0.97, 8.16], [2.24, 3.79, 8.65], [4.48, 5.58, 9.0], [2.24, 7.74, 9.71], [0.0, 2.68, 10.58], [2.24, 5.18, 11.25], [0.0, 5.19, 11.25], [4.48, 7.62, 11.98], [2.24, 2.54, 12.8], [0.0, 4.49, 13.39], [2.24, 6.45, 13.97], [0.0, 1.36, 14.79], [2.24, 3.85, 15.53], [0.0, 3.85, 15.53], [4.48, 6.34, 16.28], [2.24, 1.25, 17.1], [0.0, 3.21, 17.68], [2.24, 5.16, 18.27], [0.0, 0.07, 19.08], [2.24, 2.57, 19.83], [0.0, 2.57, 19.83], [4.48, 5.06, 20.57], [0.0, 7.8, 21.39], [0.0, 1.92, 21.98], [2.24, 3.92, 22.51], [2.24, 6.68, 23.41], [2.24, 1.28, 24.13], [-0.0, 1.31, 24.17], [0.0, 3.82, 24.68], [4.48, 6.58, 25.65], [0.0, 0.97, 26.48], [2.24, 2.76, 26.56], [2.24, 5.41, 27.15], [4.48, 14.1, 6.94], [2.24, 14.66, 7.04], [4.48, 8.8, 8.16], [4.48, 11.63, 8.65], [2.24, 13.41, 9.0], [4.48, 15.58, 9.71], [2.24, 10.52, 10.58], [4.48, 13.01, 11.25], [2.24, 13.02, 11.25], [2.24, 15.46, 11.98], [0.0, 10.37, 12.8], [2.24, 12.32, 13.39], [0.0, 14.28, 13.97], [2.24, 9.19, 14.79], [0.0, 11.68, 15.53], [2.24, 11.68, 15.53], [2.24, 14.17, 16.28], [0.0, 9.08, 17.1], [2.24, 11.04, 17.68], [0.0, 12.99, 18.27], [2.24, 7.91, 19.08], [0.0, 10.4, 19.83], [2.24, 10.4, 19.83], [2.24, 12.89, 20.57], [2.24, 15.63, 21.39], [2.24, 9.76, 21.98], [4.48, 11.74, 22.51], [4.48, 14.53, 23.39], [4.48, 9.08, 24.11], [2.24, 9.13, 24.18], [2.24, 11.65, 24.66], [2.24, 14.4, 25.57], [2.24, 8.76, 26.48], [4.48, 10.68, 26.48], [-0.0, 13.36, 27.11], [2.25, 10.09, 39.16], [0.01, 8.78, 37.55], [0.01, 11.37, 34.99], [2.25, 10.08, 33.39], [2.25, 12.79, 30.68], [0.01, 11.04, 29.31], [0.01, 6.17, 39.16], [2.25, 4.86, 37.55], [2.25, 7.45, 34.99], [0.01, 6.11, 33.36], [0.01, 8.65, 31.28], [2.25, 7.48, 29.64], [2.25, 2.25, 39.16], [0.01, 0.94, 37.55], [0.01, 3.53, 34.99], [2.25, 2.2, 33.36], [2.25, 4.71, 30.9], [0.0, 3.55, 29.07], [0.01, 14.0, 39.16], [2.25, 12.69, 37.55], [2.25, 15.28, 34.99], [0.01, 13.94, 33.32], [0.0, 1.06, 30.82], [2.25, 15.41, 29.07]], "largest_force_eV_per_A": 0.021}, "notes_on_the_results": {"warnings": ["Bi has few states at its Fermi level, which its faces, strain or doping can therefore move, and it's calculated without spin–orbit coupling."]}, "run_times": ["structure search with the learned potential PET-MAD and D3 (94 atoms): 161 s on 16 vCPUs (Intel Xeon).", "r²SCAN+rVV10 potentials and edges of a bulk crystal in our DFT code (7 atoms): 5 s on 16 vCPUs (AMD EPYC).", "HSE06 band edges of a bulk crystal in our DFT code (7 atoms): 6 s on 16 vCPUs (AMD EPYC).", "r²SCAN+rVV10 relaxation of a slab in our DFT code, 5 runs (24 to 94 atoms): 35 to 452 s each on 16 vCPUs (AMD EPYC).", "r²SCAN+rVV10 single point of a slab in our DFT code, 2 runs (94 atoms): 273 to 482 s each on 60 vCPUs (AMD EPYC, Intel Xeon).", "r²SCAN+rVV10 single point of a slab in our DFT code, 3 runs (24 to 70 atoms): 205 to 596 s each on 16 vCPUs (AMD EPYC, Intel Xeon)."]}